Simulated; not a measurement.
{"material": "P2₁/m MoTe₂(001) on P6₃/mmc MoS₂(0001)", "family": "metals on semiconductors and insulators", "design": {"substrate": "MoS2", "film": "MoTe2 P2_1/m", "fit": 1}, "method": "One abrupt interface between two stoichiometric slabs in vacuum, at 0 K, with the film strained to the substrate. Indices are on the axes of each space group's standard setting. Each crystal was relaxed beforehand in r²SCAN+rVV10 in VASP. The learned potential PET-MAD ranked its faces and endings, and with D3 chose the arrangement, and but for magnetic metals and some other magnets set the film's thinning and inner displacements and each slab's far face, which DFT holds as they are. r²SCAN+rVV10 in our DFT code (PAW, 480 eV, dipole correction) relaxed up to 6 Å on each side of the interface, and the same atoms of each slab alone, for up to three pairs of endings. The values are those of the pair with the highest work of separation less the cost of its two cuts, which is the potential's less what the bare slabs gain in DFT. Band edges are those of the unstrained bulk crystals in HSE06, plus any spin–orbit shift from r²SCAN in VASP, lined up by the atoms' potentials in each slab's middle, and followed to the interface along any field there.", "check_against_measurements": {"summary": "The barriers were compared with published measurements on 249 pairs, whatever face was measured and with a pair's two barriers related by its measured gap, and were 0.45 eV off for electrons and 0.53 for holes (root mean square), with the largest misses on wide gaps. Their differences between two substrates under one metal beat predicting none, though for electrons only narrowly without the gaps of over 5 eV, but those between two metals on one substrate didn't: they were 0.44 eV off against 0.38, though 70% of those measured at 0.2 eV or more had the right sign. The works were compared with those of 62 pairs, mostly from liquid drops on ceramics or glass and then raised by 28% (the median by which the solid metals' calculated surface energies exceed their liquids' measured surface tensions), and were 0.76 J/m² too high on average, most of all on nitrides, SiC and diamond, and their differences were worse than predicting none (1.04 against 0.54 J/m²). The dipole is unchecked. Where two metals' barriers were calculated to differ by 0.65 eV or more, the measured difference was typically a third of that, so a ranking of metals is the calculation's, and may not hold in real contacts. The 25 electron barriers that were calculated at 0.6 eV or less, with 1.5 eV or more for holes, were 0.5 eV too low on average. About a fifth of the library was added after this comparison: most of its magnets, ordered alloys and semimetals, every crystal of over 24 atoms, and those with Pr, Nd or a noble gas. Eleven electron barriers with those metals, seven of them Cr's, were then 0.77 eV off, or 0.43 without Cr on BN, which was 2.2 eV too low. Three more were stopped unfinished.", "properties": {"electron barrier": {"bar": "missed, with an error in a change of substrate of 0.63 eV, against a bar of 0.40 and 1.31 for predicting no change", "least_change_taken_as_resolved": "0.65 eV"}, "hole barrier": {"bar": "missed, with an error in a change of substrate of 0.80 eV, against a bar of 0.40 and 1.71 for predicting no change", "least_change_taken_as_resolved": "0.8 eV"}}, "failed": {"a barrier's change between two metals on one substrate": "an error of 0.44 eV, against a bar of 0.40 and 0.38 for predicting no change", "work of separation": "an error in a change of 1.04 J/m², against a bar of 0.45 and 0.54 for predicting no change"}}, "known_limit": "Against measurements of liquid metals on crystals with a gap, this method's works of separation did worse than predicting no change. They are those of ideal, clean faces, and can be many times the measured ones, above all on diamond, SiC and nitrides.", "warnings": ["Nothing tests how far the two crystals would react in time, or whether this interface could be grown. Other faces, endings or oxygen contents can give very different values."], "caution": "Some of these results are doubtful; see the notes after them.", "substrate": {"formula": "MoS2", "space_group": "P6_3/mmc", "lattice_lengths_A": [3.175, 3.175, 12.402], "face": "(0001)", "cells_in_the_ending": 1, "outer_planes_before_relaxing": "S, Mo at 1.6 Å", "on_the_relaxed_bare_face": "each element's outermost atom lies at a depth of 0.0 Å for S and 1.6 Å for Mo", "hse06_gap_eV": 1.45, "r2scan_rvv10_gap_without_spin_orbit_coupling_eV": 1.01, "spin_orbit_coupling_included": true, "bare_ionisation_energy_eV": 5.73, "bare_electron_affinity_eV": 4.29}, "film": {"formula": "MoTe2", "space_group": "P2_1/m", "lattice_lengths_A": [6.331, 3.497, 14.167], "face": "(001)", "cells_in_the_ending": 1, "outer_planes_before_relaxing": "Te, Te at 0.6 Å, Mo₂ at 2.1 Å", "on_the_relaxed_bare_face": "each element's outermost atom lies at a depth of 0.0 Å for Te and 1.9 Å for Mo", "note": "The lattice lengths are the unstrained crystal's, and the bare levels the strained film's.", "bare_work_function_eV": 4.76}, "fit": "3 cells of MoTe₂(001) on 8 of MoS₂(0001), with [100] along [11-20], in 69.8 Å² and 132 atoms; the film is strained by +4.8% and +0.3% in the plane and −3.7% along its normal", "values": {"electron_barrier_eV": 0.58, "hole_barrier_eV": 0.87, "work_of_separation_J_per_m2": 0.29, "shortest_distance_across_A": 3.52, "interface_dipole_eV": -0.1}, "standard_errors": {"shortest_distance_across_A": 0.01}, "definitions": {"electron_barrier_eV": "The substrate's conduction edge less the Fermi level.", "hole_barrier_eV": "The Fermi level less the substrate's valence edge.", "work_of_separation_J_per_m2": "The energy to part the interface into two relaxed slabs, with the film still strained.", "shortest_distance_across_A": "The shortest distance between an atom of the substrate and one of the film.", "interface_dipole_eV": "How far joining raises the film's levels against the substrate's, from where a common vacuum level puts them.", "standard_errors": "Rough allowances for tied endings, a field in a slab, charge in r²SCAN's bands or a semimetal's gap on the k-mesh. They aren't statistical, and leave out the method's own error."}, "search": ["the learned potential PET-MAD, with D3's dispersion, relaxed 32 placings of 2 pairs of endings, and has a work of separation of 0.35 J/m² for this one", "MoS₂ ends, before relaxing and in one cell of its face, in S, Mo at 1.6 Å", "MoTe₂ ends, before relaxing and in one cell of its face, in Te, Te at 0.6 Å, Mo₂ at 2.1 Å"], "other_endings": ["in the same DFT with MoTe₂ ending in another arrangement of the same planes, which ranks 0.00 J/m² behind: electron barrier 0.58 eV, hole barrier 0.87 eV, dipole −0.11 eV and work of separation 0.29 J/m², with a bare work function of 4.75 eV for MoTe₂ and Te–S nearest across (its joined cell's furthest atom, of Te, moved 0.22 Å)", "another pair of endings ties with the first, in this ranking or in the potential's alone, so its values could have come first"], "bonding": "shortest distance across 3.52 Å (Te–S, the film's atom first); contacts within 1.17 times their covalent radii and 0.7 Å of both atoms' shortest: none", "structure": {"cell_A": [[6.35, 0.0, 0.0], [0.0, 10.998, 0.0], [0.0, 0.0, 50.4]], "symbols": "S Mo S S Mo S S Mo S S Mo S S Mo S S Mo S S Mo S S Mo S S Mo S S Mo S S Mo S S Mo S S Mo S S Mo S S Mo S S Mo S S Mo S S Mo S S Mo S S Mo S S Mo S S Mo S S Mo S S Mo S S Mo S S Mo S S Mo S S Mo S S Mo S S Mo S S Mo S S Mo S Te Te Mo Mo Te Te Te Te Mo Mo Te Te Te Te Mo Mo Te Te Te Te Mo Mo Te Te Te Te Mo Mo Te Te Te Te Mo Mo Te Te", "substrate_atoms": 96, "positions_from_the_learned_potential_A": [[1.59, 0.92, 7.44], [6.35, 1.83, 8.99], [1.59, 0.92, 10.55], [-0.0, 1.83, 13.6], [1.59, 0.92, 15.15], [-0.0, 1.83, 16.71], [1.59, 0.92, 19.8], [-0.0, 1.83, 21.35], [1.59, 0.92, 22.91], [0.01, 1.83, 25.95], [1.6, 0.91, 27.51], [0.01, 1.83, 29.06], [4.76, 0.92, 7.44], [3.17, 1.83, 8.99], [4.76, 0.92, 10.55], [3.17, 1.83, 13.6], [4.76, 0.92, 15.15], [3.17, 1.83, 16.71], [4.76, 0.92, 19.8], [3.17, 1.83, 21.35], [4.76, 0.92, 22.91], [3.19, 1.83, 25.95], [4.77, 0.92, 27.51], [3.18, 1.83, 29.07], [3.17, 3.67, 7.44], [1.59, 4.58, 8.99], [3.17, 3.67, 10.55], [1.59, 4.58, 13.6], [3.17, 3.67, 15.15], [1.59, 4.58, 16.71], [3.17, 3.67, 19.8], [1.59, 4.58, 21.35], [3.17, 3.67, 22.91], [1.6, 4.58, 25.95], [3.19, 3.66, 27.51], [1.61, 4.6, 29.05], [1.59, 6.42, 7.44], [6.35, 7.33, 8.99], [1.59, 6.42, 10.55], [-0.0, 7.33, 13.6], [1.59, 6.42, 15.15], [-0.0, 7.33, 16.71], [1.59, 6.42, 19.8], [-0.0, 7.33, 21.35], [1.59, 6.42, 22.91], [0.01, 7.33, 25.93], [1.6, 6.42, 27.49], [6.35, 7.34, 29.03], [6.35, 3.67, 7.44], [4.76, 4.58, 8.99], [6.35, 3.67, 10.55], [4.76, 4.58, 13.6], [6.35, 3.67, 15.15], [4.76, 4.58, 16.71], [6.35, 3.67, 19.8], [4.76, 4.58, 21.35], [6.35, 3.67, 22.91], [4.77, 4.57, 25.95], [0.01, 3.66, 27.51], [4.78, 4.58, 29.06], [4.76, 6.42, 7.44], [3.17, 7.33, 8.99], [4.76, 6.42, 10.55], [3.17, 7.33, 13.6], [4.76, 6.42, 15.15], [3.17, 7.33, 16.71], [4.76, 6.42, 19.8], [3.17, 7.33, 21.35], [4.76, 6.42, 22.91], [3.19, 7.33, 25.93], [4.77, 6.41, 27.49], [3.19, 7.33, 29.05], [3.17, 9.17, 7.44], [1.59, 10.08, 8.99], [3.17, 9.17, 10.55], [1.59, 10.08, 13.6], [3.17, 9.16, 15.15], [1.59, 10.08, 16.71], [3.17, 9.16, 19.8], [1.59, 10.08, 21.35], [3.17, 9.16, 22.91], [1.6, 10.09, 25.94], [3.19, 9.16, 27.49], [1.61, 10.07, 29.04], [6.35, 9.17, 7.44], [4.76, 10.08, 8.99], [6.35, 9.17, 10.55], [4.76, 10.08, 13.6], [-0.0, 9.16, 15.15], [4.76, 10.08, 16.71], [-0.0, 9.16, 19.8], [4.76, 10.08, 21.35], [-0.0, 9.16, 22.91], [4.77, 10.09, 25.94], [0.01, 9.17, 27.49], [4.78, 10.08, 29.06], [4.01, 3.35, 42.96], [0.87, 1.52, 42.37], [3.38, 1.52, 41.05], [5.67, 3.34, 40.85], [1.82, 3.34, 39.58], [5.04, 1.51, 38.94], [2.18, 1.49, 36.21], [5.21, 3.4, 35.67], [2.72, 3.5, 34.37], [0.43, 1.7, 34.22], [4.21, 1.53, 32.96], [1.06, 3.37, 32.25], [4.01, 10.68, 42.96], [0.87, 8.85, 42.37], [3.38, 8.85, 41.05], [5.67, 10.68, 40.85], [1.82, 10.67, 39.58], [5.04, 8.84, 38.94], [2.07, 8.81, 36.34], [5.29, 10.65, 35.55], [2.73, 10.48, 34.37], [0.43, 8.67, 34.2], [4.27, 8.77, 32.83], [0.97, 10.7, 32.4], [4.01, 7.01, 42.96], [0.87, 5.18, 42.37], [3.38, 5.18, 41.05], [5.67, 7.01, 40.85], [1.82, 7.01, 39.58], [5.04, 5.17, 38.94], [2.05, 5.2, 36.33], [5.23, 6.99, 35.7], [2.74, 7.01, 34.41], [0.43, 5.19, 34.17], [4.26, 5.21, 32.8], [1.13, 6.97, 32.25]], "relaxed_positions_A": [[1.59, 0.92, 7.44], [6.35, 1.83, 8.99], [1.59, 0.92, 10.55], [0.0, 1.83, 13.6], [1.59, 0.92, 15.15], [0.0, 1.83, 16.71], [1.59, 0.92, 19.8], [0.0, 1.83, 21.35], [1.59, 0.92, 22.91], [0.0, 1.83, 26.04], [1.59, 0.91, 27.59], [-0.0, 1.82, 29.15], [4.76, 0.92, 7.44], [3.17, 1.83, 8.99], [4.76, 0.92, 10.55], [3.17, 1.83, 13.6], [4.76, 0.92, 15.15], [3.17, 1.83, 16.71], [4.76, 0.92, 19.8], [3.17, 1.83, 21.35], [4.76, 0.92, 22.91], [3.17, 1.83, 26.04], [4.76, 0.91, 27.59], [3.17, 1.83, 29.15], [3.17, 3.67, 7.44], [1.59, 4.58, 8.99], [3.17, 3.67, 10.55], [1.59, 4.58, 13.6], [3.17, 3.67, 15.15], [1.59, 4.58, 16.71], [3.17, 3.67, 19.8], [1.59, 4.58, 21.35], [3.17, 3.67, 22.91], [1.59, 4.58, 26.04], [3.18, 3.66, 27.6], [1.59, 4.6, 29.14], [1.59, 6.42, 7.44], [6.35, 7.33, 8.99], [1.59, 6.42, 10.55], [0.0, 7.33, 13.6], [1.59, 6.42, 15.15], [0.0, 7.33, 16.71], [1.59, 6.42, 19.8], [0.0, 7.33, 21.35], [1.59, 6.42, 22.91], [-0.0, 7.33, 26.02], [1.59, 6.42, 27.58], [6.34, 7.34, 29.12], [6.35, 3.67, 7.44], [4.76, 4.58, 8.99], [6.35, 3.67, 10.55], [4.76, 4.58, 13.6], [6.35, 3.67, 15.15], [4.76, 4.58, 16.71], [6.35, 3.67, 19.8], [4.76, 4.58, 21.35], [6.35, 3.67, 22.91], [4.76, 4.57, 26.04], [0.0, 3.66, 27.6], [4.77, 4.58, 29.15], [4.76, 6.42, 7.44], [3.17, 7.33, 8.99], [4.76, 6.42, 10.55], [3.17, 7.33, 13.6], [4.76, 6.42, 15.15], [3.17, 7.33, 16.71], [4.76, 6.42, 19.8], [3.17, 7.33, 21.35], [4.76, 6.42, 22.91], [3.18, 7.33, 26.02], [4.76, 6.41, 27.58], [3.18, 7.33, 29.14], [3.17, 9.17, 7.44], [1.59, 10.08, 8.99], [3.17, 9.17, 10.55], [1.59, 10.08, 13.6], [3.17, 9.16, 15.15], [1.59, 10.08, 16.71], [3.17, 9.16, 19.8], [1.59, 10.08, 21.35], [3.17, 9.16, 22.91], [1.59, 10.08, 26.02], [3.18, 9.16, 27.57], [1.6, 10.06, 29.12], [6.35, 9.17, 7.44], [4.76, 10.08, 8.99], [6.35, 9.17, 10.55], [4.76, 10.08, 13.6], [0.0, 9.16, 15.15], [4.76, 10.08, 16.71], [0.0, 9.16, 19.8], [4.76, 10.08, 21.35], [0.0, 9.16, 22.91], [4.76, 10.09, 26.02], [-0.0, 9.16, 27.57], [4.76, 10.08, 29.14], [4.25, 3.36, 43.27], [1.11, 1.52, 42.68], [3.62, 1.53, 41.36], [5.91, 3.35, 41.16], [2.06, 3.35, 39.88], [5.29, 1.51, 39.25], [2.07, 1.52, 36.54], [5.19, 3.36, 35.91], [2.67, 3.37, 34.64], [0.39, 1.53, 34.43], [4.22, 1.52, 33.1], [1.0, 3.35, 32.52], [4.25, 10.69, 43.27], [1.11, 8.86, 42.68], [3.62, 8.86, 41.36], [5.91, 10.68, 41.16], [2.06, 10.68, 39.88], [5.29, 8.85, 39.25], [2.06, 8.85, 36.55], [5.19, 10.68, 35.9], [2.67, 10.68, 34.64], [0.4, 8.84, 34.42], [4.22, 8.84, 33.09], [0.99, 10.7, 32.53], [4.25, 7.02, 43.27], [1.11, 5.19, 42.68], [3.62, 5.19, 41.36], [5.91, 7.02, 41.16], [2.06, 7.02, 39.88], [5.29, 5.18, 39.25], [2.06, 5.18, 36.55], [5.2, 7.02, 35.91], [2.67, 7.01, 34.65], [0.4, 5.18, 34.42], [4.22, 5.19, 33.1], [1.03, 7.01, 32.52]], "largest_force_eV_per_A": 0.035}, "notes_on_the_results": {"warnings": ["MoTe₂ has few states at its Fermi level, which its faces, strain or doping can therefore move, and it's calculated without spin–orbit coupling."]}, "run_times": ["structure search with the learned potential PET-MAD and D3 (132 atoms): 142 s on 16 vCPUs (AMD EPYC).", "r²SCAN+rVV10 potentials and edges of a bulk crystal in our DFT code (6 atoms): 5 s on 16 vCPUs (Intel Xeon).", "HSE06 band edges of a bulk crystal in our DFT code (6 atoms): 6 s on 16 vCPUs (AMD EPYC).", "r²SCAN+rVV10 relaxation of a slab in our DFT code, 5 runs (36 to 132 atoms): 95 to 1,378 s each on 16 vCPUs (Intel Xeon).", "r²SCAN+rVV10 single point of a slab in our DFT code, 3 runs (96 to 132 atoms): 290 to 550 s each on 60 vCPUs (Intel Xeon).", "r²SCAN+rVV10 single point of a slab in our DFT code, 2 runs (36 atoms): 101 to 118 s each on 16 vCPUs (Intel Xeon)."]}